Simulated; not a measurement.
{"series": "Thermal ALD on IrAl(110) with AlI3 and then H2", "what_changes": "the metal's precursor", "about": "These values are gathered from the members' own records, and the series may have further members that aren't given here. A pair of members is compared in the methods that have both. The methods disagree on it if two put it in opposite orders, each by more than any stated margin, and it's otherwise too close to tell if one is within that margin. Signs are counted likewise. A percentage is null where the mean size is within the margin. Agreement between methods doesn't show that they're right.", "quantities": [{"quantity": "the lowest temperature at which the film grows, limited or not, in K", "methods_and_checks": ["Our own mean-field simulations of thermal ALD on one face of the film, every 25 °C from 50 to 650 °C, with rate constants from plane-wave DFT: rev-vdW-DF2's structures and vibrations, and each functional's single points. The model has only the film's own surface and buries free carbon only where a quantity says so, so it can miss the decomposition that ends a real window. It assumes that by-products never return, so that an uphill cycle can run, that a dose of Si or B limits itself, and that just one layer of a compound film can react in a cycle, and mixes freely. It also assumes that H and a co-reactant's own species don't crowd the precursor's, though in DFT's layers they do. Many windows rest on that, so a note gives rev-vdW-DF2's value with shared crowding where it differs. Each cycle has its own list of steps, whose choice can change a carbon-bearing precursor's growth hundreds of times, and decide whether there is any. A full layer can jam, since a step's products need their whole size in it, which can give a false lack of growth. Growth counts as the film's where it's near its composition, the precursor doesn't go on depositing with its residues, and no one foreign solid stays favoured, with over one atom a nm² of its foreign elements on the face, through all the doses (in unlimited growth, the precursor's) of the last cycle, or of most of the last ones where they swing. One usually is after some dose, so a real film may be impure. Growth doesn't count as self-limited where a longer dose of the precursor, or of a co-reactant with Al or Zn, was found to raise the deposit steeply, to several layers. All four functionals put every checked deposition from a halide, a carbonyl or RuO4 too far uphill, by about half of its enthalpy's mean size, so a lack of growth, or etching, may be false even where they agree. This model missed our pass mark against published processes (70% of each outcome right, and temperatures within 50 K, better than guessing their median and 75% in order). So did an earlier version, whose cases guided its changes. It ran at its own doses, on flat faces, and is fitted to no case, but wasn't built blind to any. Growth counted, self-limited or not, at any temperature that the paper tried, unless one foreign solid stayed favoured. The figures are rev-vdW-DF2's. Its new cases are too few for a pass. Of 6 processes that grew the metal, it grew it in 3, but all of those are just old cases with one more dose. In 6 that grew an oxide or a nitride, it grew no metal, but nothing else either. For 7 precursors, its temperatures of decomposition were a mean 219 K from the published ones (42% of the absolute temperature; +162 K with its sign), or 120 K (23%; +40 K) if their carbon can become graphite, against 85 K for guessing their median. Many of the published ones are only upper bounds, and one is disputed. On the old cases, which are no test of the changes, it grew the metal in 19 of the 24 that did (RPBE in 4, and rev-vdW-DF2 in 2 if every adsorbate crowds every other), and wrongly in 3 of the 11 that didn't. It was off by 78 K (16%; +58 K) in 18 lowest reported temperatures of growth, against 47 K for guessing, and by 267 K (50%; +255 K) in 8 of decomposition, or 126 K (24%; +37 K) with graphite, against 86 K. Temperatures outside 50 to 650 °C count as those ends, and without graphite 9 of the 15 precursors didn't decompose below 650 °C. Most of the processes that grew the metal burn the ligands of Ru, Rh or Ir, and none confirms the model's growth from a chloride, or of a silicide or an aluminide. The model also missed our pass mark on published processes for Co, Cu, Ni, Pt, W and four nitrides, with no silicide or aluminide among them. They were listed beforehand, but the model was then changed after runs on closely related cycles, and a few weren't calculated. In rev-vdW-DF2 it grew the metal in 13 of 15 that did (7 if every adsorbate crowds every other, and 4 in RPBE), though two of those were only a Cu precursor's own decomposition. The count stayed at 13 until more of nitrogen's steps were added, which made it 14, but that came after these results had been seen, so the gain is no test. It grew the metal in just 2 of 12 more that had been set aside as poorer tests. It grew a conducting nitride in 2 of 10 that did, and only from 450 °C. Of 28 that gave an oxide, another nitride or nothing, it wrongly grew the conductor in 11 (4 with that crowding), and nothing in 14. With O₂ or O₃ as the only co-reactant, all 12 processes of Co, Cu, Ni and W really gave oxides, but it gave the metal in 7. It was off by a mean 122 K (23% of the absolute temperature; +89 K with its sign) in 11 lowest reported temperatures of growth, most of all on the nitrides, against 79 K for guessing their median. In 11 temperatures of decomposition, many only bounds and none on Cu or Ni, it was off by 264 K (51%; +264 K), or 135 K (26%; +84 K) with graphite, against 66 K. Those figures count as 650 °C the 2 that didn't grow below that, and the 7 that didn't decompose (1 with graphite)."], "members": [{"member": "Ir(C2H4)2Cp", "note": "None up to 923 K in RPBE. With shared crowding, 423 K. The model keeps such atoms on top, for another dose to remove, so a real film may be less pure, or that solid. The precursor's carbon has no sink in the model's main runs, so any that stays shuts the face, and limits the growth by assumption. A lack of deposition by the precursor alone, or a window's upper end, is therefore no sign that it's stable. In the other limit, if its carbon can also become graphite with no barrier, which may be too easy, the precursor alone first goes on depositing at 425 °C in rev-vdW-DF2.", "rev-vdW-DF2": 398.0, "r²SCAN+rVV10": 423.0, "optB88-vdW": 398.0}, {"member": "Ir(CH2CHCH2)(CO)3", "note": "With shared crowding, 548 K. The cycles already deposit from 373 K in rev-vdW-DF2 (solid Al2O3), 448 K in r²SCAN+rVV10 (solid Al2O3) and 398 K in optB88-vdW (solid Al2O3), and only the favouring of that solid keeps this from counting. How much of it would form wasn't calculated. At 275 °C rev-vdW-DF2 favours solid C after Ir(CH2CHCH2)(CO)3, by 1.91 eV an atom; and C after AlI3, by 1.35 eV an atom. The model keeps such atoms on top, for another dose to remove, so a real film may be less pure, or that solid. Any metal from the precursor by itself grows at this compound face's rates, though it would soon cover the face, so such growth may be false. At 350 to 400 °C in rev-vdW-DF2; 375 to 400 °C in r²SCAN+rVV10; 400 °C in RPBE the deposit rises in step with the precursor's dose, though the precursor alone deposits almost nothing. That run has only the shared steps, and may crowd the precursor's own O, N or Si differently, so either result may be false. The precursor's carbon has no sink in the model's main runs, so any that stays shuts the face, and limits the growth by assumption. A lack of deposition by the precursor alone, or a window's upper end, is therefore no sign that it's stable. In the other limit, if its carbon can also become graphite with no barrier, which may be too easy, the precursor alone first goes on depositing at 275 °C in rev-vdW-DF2. Growth counts as self-limited at 650 °C in optB88-vdW; 625 to 650 °C in RPBE, though it's unlimited at a lower temperature. Only thresholds tell the two apart, so it may still rise in step with the dose.", "rev-vdW-DF2": 423.0, "r²SCAN+rVV10": 473.0, "optB88-vdW": 448.0, "RPBE": 448.0}, {"member": "Ir(CH2CHCH2)3", "note": "None up to 923 K in RPBE. With shared crowding, 848 K. At 275 °C rev-vdW-DF2 favours solid C after Ir(CH2CHCH2)3, by 1.42 eV an atom; and C after AlI3, by 1.35 eV an atom. The model keeps such atoms on top, for another dose to remove, so a real film may be less pure, or that solid. The precursor's carbon has no sink in the model's main runs, so any that stays shuts the face, and limits the growth by assumption. A lack of deposition by the precursor alone, or a window's upper end, is therefore no sign that it's stable. In the other limit, if its carbon can also become graphite with no barrier, which may be too easy, the precursor alone first goes on depositing at 275 °C in rev-vdW-DF2.", "rev-vdW-DF2": 423.0, "r²SCAN+rVV10": 448.0, "optB88-vdW": 398.0}, {"member": "Ir(EtCp)(cod)", "note": "None up to 923 K in RPBE. With shared crowding, 898 K. The cycles already deposit from 748 K in r²SCAN+rVV10 (solid C) and 698 K in optB88-vdW (solid C), and only the favouring of that solid keeps this from counting. How much of it would form wasn't calculated. At 425 °C rev-vdW-DF2 favours solid C after Ir(EtCp)(cod), by 0.88 eV an atom; and C after AlI3, by 0.99 eV an atom. The model keeps such atoms on top, for another dose to remove, so a real film may be less pure, or that solid. The precursor's carbon has no sink in the model's main runs, so any that stays shuts the face, and limits the growth by assumption. A lack of deposition by the precursor alone, or a window's upper end, is therefore no sign that it's stable. In the other limit, if its carbon can also become graphite with no barrier, which may be too easy, the precursor alone first goes on depositing at 400 °C in rev-vdW-DF2.", "rev-vdW-DF2": 698.0, "r²SCAN+rVV10": 773.0, "optB88-vdW": 773.0}, {"member": "Ir(Me-amd)(CO)2", "note": "None up to 923 K in rev-vdW-DF2, r²SCAN+rVV10 and optB88-vdW. With shared crowding, 423 K. The cycles already deposit from 373 K in rev-vdW-DF2 (solid Al2O3), 398 K in r²SCAN+rVV10 (solid Al2O3) and 398 K in optB88-vdW (solid Al2O3), and only the favouring of that solid keeps this from counting. How much of it would form wasn't calculated. Any metal from the precursor by itself grows at this compound face's rates, though it would soon cover the face, so such growth may be false. As the precursor lands, a ligand already lets go of much of its hold on the metal, so its binding includes that, and its first barriers aren't those of the whole molecule. Whether a search finds such a form is partly chance, and can make similar precursors' binding differ by over 2 eV. The precursor's carbon has no sink in the model's main runs, so any that stays shuts the face, and limits the growth by assumption. A lack of deposition by the precursor alone, or a window's upper end, is therefore no sign that it's stable. In the other limit, if its carbon can also become graphite with no barrier, which may be too easy, the precursor alone first goes on depositing at 125 °C in rev-vdW-DF2. Only thresholds tell the two apart, so it may still rise in step with the dose.", "RPBE": 398.0}, {"member": "Ir(acac)(CO)2", "note": "With shared crowding, 598 K. The cycles already deposit from 448 K in rev-vdW-DF2 (solid Al2O3), 398 K in optB88-vdW (solid Al2O3) and 498 K in RPBE (solid Al2O3), and only the favouring of that solid keeps this from counting. How much of it would form wasn't calculated. At 275 °C rev-vdW-DF2 favours solid Al2O3 after Ir(acac)(CO)2, by 1.16 eV an atom; and C after AlI3, by 0.92 eV an atom. The model keeps such atoms on top, for another dose to remove, so a real film may be less pure, or that solid. Any metal from the precursor by itself grows at this compound face's rates, though it would soon cover the face, so such growth may be false. The precursor's carbon has no sink in the model's main runs, so any that stays shuts the face, and limits the growth by assumption. A lack of deposition by the precursor alone, or a window's upper end, is therefore no sign that it's stable. In the other limit, if its carbon can also become graphite with no barrier, which may be too easy, the precursor alone still stops up to 650 °C in rev-vdW-DF2. Other residues, or fragments that don't reach bare C, can still shut the face, so that is no sign of stability either. ", "rev-vdW-DF2": 498.0, "r²SCAN+rVV10": 573.0, "optB88-vdW": 748.0, "RPBE": 598.0}, {"member": "Ir(acac)3", "note": "None up to 923 K in RPBE. With shared crowding, none. The cycles already deposit from 723 K in rev-vdW-DF2 (solid C) and 648 K in optB88-vdW (solid Al2O3), and only the favouring of that solid keeps this from counting. How much of it would form wasn't calculated. The precursor's carbon has no sink in the model's main runs, so any that stays shuts the face, and limits the growth by assumption. A lack of deposition by the precursor alone, or a window's upper end, is therefore no sign that it's stable. In the other limit, if its carbon can also become graphite with no barrier, which may be too easy, the precursor alone still stops up to 650 °C in rev-vdW-DF2. Other residues, or fragments that don't reach bare C, can still shut the face, so that is no sign of stability either.", "rev-vdW-DF2": 773.0, "r²SCAN+rVV10": 748.0, "optB88-vdW": 748.0}, {"member": "IrCl(CO)3", "note": "With shared crowding, 523 K. Any metal from the precursor by itself grows at this compound face's rates, though it would soon cover the face, so such growth may be false. The precursor's carbon has no sink in the model's main runs, so any that stays shuts the face, and limits the growth by assumption. A lack of deposition by the precursor alone, or a window's upper end, is therefore no sign that it's stable. IrCl3 (which is assumed to be as volatile as IrI3) leaves as fast as its vapour pressure in the model allows at 575 to 650 °C in r²SCAN+rVV10. That rate is an upper bound, and the pressure can be several powers of ten off, so any etching, onset or end of growth there is unsure. In rev-vdW-DF2 at 150 to 400 °C a dose converts or removes nearly all of the main solid in the one layer within reach, so with a deeper reach it might go on. Near or below the simulated amounts of Cl*, DFT's layers rebuild the face or react, so their saturation is unsure, and a real face may go on reacting.", "rev-vdW-DF2": 448.0, "r²SCAN+rVV10": 498.0, "optB88-vdW": 473.0, "RPBE": 423.0}, {"member": "IrCp(CO)2", "note": "With shared crowding, 598 K. The cycles already deposit from 398 K in rev-vdW-DF2 (solid Al2O3) and 498 K in RPBE (solid C), and only the favouring of that solid keeps this from counting. How much of it would form wasn't calculated. The model keeps such atoms on top, for another dose to remove, so a real film may be less pure, or that solid. The precursor's carbon has no sink in the model's main runs, so any that stays shuts the face, and limits the growth by assumption. A lack of deposition by the precursor alone, or a window's upper end, is therefore no sign that it's stable. In the other limit, if its carbon can also become graphite with no barrier, which may be too easy, the precursor alone first goes on depositing at 475 °C in rev-vdW-DF2.", "rev-vdW-DF2": 423.0, "r²SCAN+rVV10": 498.0, "optB88-vdW": 423.0, "RPBE": 523.0}, {"member": "IrF6", "note": "At 400 °C rev-vdW-DF2 favours solid AlF3 after IrF6, by 1.64 eV an atom. The model keeps such atoms on top, for another dose to remove, so a real film may be less pure, or that solid. That rate is an upper bound, and the pressure can be several powers of ten off, so any etching, onset or end of growth there is unsure. At 325 to 350 °C in rev-vdW-DF2; 450 °C in r²SCAN+rVV10; 325 to 375 °C in optB88-vdW the cycles don't settle, but swing, and their mean is given. Such swings need the model's uniform layer, and may not be real. In rev-vdW-DF2 at 275 to 350 °C a dose converts or removes nearly all of the main solid in the one layer within reach, so with a deeper reach it might go on. Near or below the simulated amounts of F*, DFT's layers rebuild the face or react, so their saturation is unsure, and a real face may go on reacting.", "rev-vdW-DF2": 648.0, "r²SCAN+rVV10": 723.0, "optB88-vdW": 698.0, "RPBE": 548.0}, {"member": "IrH(PF3)4", "note": "None up to 923 K in rev-vdW-DF2, r²SCAN+rVV10, optB88-vdW and RPBE. AlF3 leaves as fast as its vapour pressure in the model allows at 500 to 525 °C in r²SCAN+rVV10; 425 °C in optB88-vdW. That rate is an upper bound, and the pressure can be several powers of ten off, so any etching, onset or end of growth there is unsure."}], "agreement": {"margin": 25.0, "all methods but RPBE": {"on_each_member's_sign": {"agree": 9, "disagree": 0}, "on_each_pair's_order": {"agree": 22, "disagree": 1, "too_close_to_tell": 13}}, "all methods": {"on_each_member's_sign": {"agree": 9, "disagree": 0}, "on_each_pair's_order": {"agree": 21, "disagree": 2, "too_close_to_tell": 13}}, "r²SCAN+rVV10 against rev-vdW-DF2": {"on_each_member's_sign": {"agree": 9, "disagree": 0}, "on_each_pair's_order": {"agree": 25, "disagree": 0, "too_close_to_tell": 11}, "mean_difference": 47.2, "mean_absolute_difference_as_percent_of_the_mean_size": 10.0, "mean_absolute_difference_in_changes_between_members_as_percent_of_their_mean_size": 23.7}, "optB88-vdW against rev-vdW-DF2": {"on_each_member's_sign": {"agree": 9, "disagree": 0}, "on_each_pair's_order": {"agree": 23, "disagree": 1, "too_close_to_tell": 12}, "mean_difference": 41.7, "mean_absolute_difference_as_percent_of_the_mean_size": 10.0, "mean_absolute_difference_in_changes_between_members_as_percent_of_their_mean_size": 53.5}, "RPBE against rev-vdW-DF2": {"on_each_member's_sign": {"agree": 5, "disagree": 0}, "on_each_pair's_order": {"agree": 5, "disagree": 1, "too_close_to_tell": 4}, "mean_difference": 20.0, "mean_absolute_difference_as_percent_of_the_mean_size": 14.3}}}, {"quantity": "the lowest temperature at which the precursor by itself goes on depositing its metal, or a carbide, nitride, oxide or phosphide of it, in K", "methods_and_checks": ["Our own mean-field simulations of thermal ALD on one face of the film, every 25 °C from 50 to 650 °C, with rate constants from plane-wave DFT: rev-vdW-DF2's structures and vibrations, and each functional's single points. The model has only the film's own surface and buries free carbon only where a quantity says so, so it can miss the decomposition that ends a real window. It assumes that by-products never return, so that an uphill cycle can run, that a dose of Si or B limits itself, and that just one layer of a compound film can react in a cycle, and mixes freely. It also assumes that H and a co-reactant's own species don't crowd the precursor's, though in DFT's layers they do. Many windows rest on that, so a note gives rev-vdW-DF2's value with shared crowding where it differs. Each cycle has its own list of steps, whose choice can change a carbon-bearing precursor's growth hundreds of times, and decide whether there is any. A full layer can jam, since a step's products need their whole size in it, which can give a false lack of growth. Growth counts as the film's where it's near its composition, the precursor doesn't go on depositing with its residues, and no one foreign solid stays favoured, with over one atom a nm² of its foreign elements on the face, through all the doses (in unlimited growth, the precursor's) of the last cycle, or of most of the last ones where they swing. One usually is after some dose, so a real film may be impure. Growth doesn't count as self-limited where a longer dose of the precursor, or of a co-reactant with Al or Zn, was found to raise the deposit steeply, to several layers. All four functionals put every checked deposition from a halide, a carbonyl or RuO4 too far uphill, by about half of its enthalpy's mean size, so a lack of growth, or etching, may be false even where they agree. This model missed our pass mark against published processes (70% of each outcome right, and temperatures within 50 K, better than guessing their median and 75% in order). So did an earlier version, whose cases guided its changes. It ran at its own doses, on flat faces, and is fitted to no case, but wasn't built blind to any. Growth counted, self-limited or not, at any temperature that the paper tried, unless one foreign solid stayed favoured. The figures are rev-vdW-DF2's. Its new cases are too few for a pass. Of 6 processes that grew the metal, it grew it in 3, but all of those are just old cases with one more dose. In 6 that grew an oxide or a nitride, it grew no metal, but nothing else either. For 7 precursors, its temperatures of decomposition were a mean 219 K from the published ones (42% of the absolute temperature; +162 K with its sign), or 120 K (23%; +40 K) if their carbon can become graphite, against 85 K for guessing their median. Many of the published ones are only upper bounds, and one is disputed. On the old cases, which are no test of the changes, it grew the metal in 19 of the 24 that did (RPBE in 4, and rev-vdW-DF2 in 2 if every adsorbate crowds every other), and wrongly in 3 of the 11 that didn't. It was off by 78 K (16%; +58 K) in 18 lowest reported temperatures of growth, against 47 K for guessing, and by 267 K (50%; +255 K) in 8 of decomposition, or 126 K (24%; +37 K) with graphite, against 86 K. Temperatures outside 50 to 650 °C count as those ends, and without graphite 9 of the 15 precursors didn't decompose below 650 °C. Most of the processes that grew the metal burn the ligands of Ru, Rh or Ir, and none confirms the model's growth from a chloride, or of a silicide or an aluminide. The model also missed our pass mark on published processes for Co, Cu, Ni, Pt, W and four nitrides, with no silicide or aluminide among them. They were listed beforehand, but the model was then changed after runs on closely related cycles, and a few weren't calculated. In rev-vdW-DF2 it grew the metal in 13 of 15 that did (7 if every adsorbate crowds every other, and 4 in RPBE), though two of those were only a Cu precursor's own decomposition. The count stayed at 13 until more of nitrogen's steps were added, which made it 14, but that came after these results had been seen, so the gain is no test. It grew the metal in just 2 of 12 more that had been set aside as poorer tests. It grew a conducting nitride in 2 of 10 that did, and only from 450 °C. Of 28 that gave an oxide, another nitride or nothing, it wrongly grew the conductor in 11 (4 with that crowding), and nothing in 14. With O₂ or O₃ as the only co-reactant, all 12 processes of Co, Cu, Ni and W really gave oxides, but it gave the metal in 7. It was off by a mean 122 K (23% of the absolute temperature; +89 K with its sign) in 11 lowest reported temperatures of growth, most of all on the nitrides, against 79 K for guessing their median. In 11 temperatures of decomposition, many only bounds and none on Cu or Ni, it was off by 264 K (51%; +264 K), or 135 K (26%; +84 K) with graphite, against 66 K. Those figures count as 650 °C the 2 that didn't grow below that, and the 7 that didn't decompose (1 with graphite)."], "members": [{"member": "Ir(C2H4)2Cp", "note": "No temperature can be given in rev-vdW-DF2, r²SCAN+rVV10, optB88-vdW and RPBE. The precursor's carbon has no sink in the model's main runs, so any that stays shuts the face, and limits the growth by assumption. A lack of deposition by the precursor alone, or a window's upper end, is therefore no sign that it's stable. In the other limit, if its carbon can also become graphite with no barrier, which may be too easy, the precursor alone first goes on depositing at 425 °C in rev-vdW-DF2."}, {"member": "Ir(CH2CHCH2)(CO)3", "note": "No temperature can be given in rev-vdW-DF2. Any metal from the precursor by itself grows at this compound face's rates, though it would soon cover the face, so such growth may be false. At 350 to 400 °C in rev-vdW-DF2; 375 to 400 °C in r²SCAN+rVV10; 400 °C in RPBE the deposit rises in step with the precursor's dose, though the precursor alone deposits almost nothing. That run has only the shared steps, and may crowd the precursor's own O, N or Si differently, so either result may be false. The precursor's carbon has no sink in the model's main runs, so any that stays shuts the face, and limits the growth by assumption. A lack of deposition by the precursor alone, or a window's upper end, is therefore no sign that it's stable. In the other limit, if its carbon can also become graphite with no barrier, which may be too easy, the precursor alone first goes on depositing at 275 °C in rev-vdW-DF2.", "r²SCAN+rVV10": 698.0, "optB88-vdW": 598.0, "RPBE": 598.0}, {"member": "Ir(CH2CHCH2)3", "note": "No temperature can be given in rev-vdW-DF2, r²SCAN+rVV10, optB88-vdW and RPBE. The precursor's carbon has no sink in the model's main runs, so any that stays shuts the face, and limits the growth by assumption. A lack of deposition by the precursor alone, or a window's upper end, is therefore no sign that it's stable. In the other limit, if its carbon can also become graphite with no barrier, which may be too easy, the precursor alone first goes on depositing at 275 °C in rev-vdW-DF2."}, {"member": "Ir(EtCp)(cod)", "note": "No temperature can be given in rev-vdW-DF2, r²SCAN+rVV10, optB88-vdW and RPBE. The precursor's carbon has no sink in the model's main runs, so any that stays shuts the face, and limits the growth by assumption. A lack of deposition by the precursor alone, or a window's upper end, is therefore no sign that it's stable. In the other limit, if its carbon can also become graphite with no barrier, which may be too easy, the precursor alone first goes on depositing at 400 °C in rev-vdW-DF2."}, {"member": "Ir(Me-amd)(CO)2", "note": "Any metal from the precursor by itself grows at this compound face's rates, though it would soon cover the face, so such growth may be false. As the precursor lands, a ligand already lets go of much of its hold on the metal, so its binding includes that, and its first barriers aren't those of the whole molecule. Whether a search finds such a form is partly chance, and can make similar precursors' binding differ by over 2 eV. The precursor's carbon has no sink in the model's main runs, so any that stays shuts the face, and limits the growth by assumption. A lack of deposition by the precursor alone, or a window's upper end, is therefore no sign that it's stable. In the other limit, if its carbon can also become graphite with no barrier, which may be too easy, the precursor alone first goes on depositing at 125 °C in rev-vdW-DF2.", "rev-vdW-DF2": 398.0, "r²SCAN+rVV10": 423.0, "optB88-vdW": 398.0, "RPBE": 423.0}, {"member": "Ir(acac)(CO)2", "note": "No temperature can be given in rev-vdW-DF2, r²SCAN+rVV10 and optB88-vdW. Any metal from the precursor by itself grows at this compound face's rates, though it would soon cover the face, so such growth may be false. The precursor's carbon has no sink in the model's main runs, so any that stays shuts the face, and limits the growth by assumption. A lack of deposition by the precursor alone, or a window's upper end, is therefore no sign that it's stable. In the other limit, if its carbon can also become graphite with no barrier, which may be too easy, the precursor alone still stops up to 650 °C in rev-vdW-DF2. Other residues, or fragments that don't reach bare C, can still shut the face, so that is no sign of stability either.", "RPBE": 898.0}, {"member": "Ir(acac)3", "note": "No temperature can be given in rev-vdW-DF2, r²SCAN+rVV10, optB88-vdW and RPBE. The precursor's carbon has no sink in the model's main runs, so any that stays shuts the face, and limits the growth by assumption. A lack of deposition by the precursor alone, or a window's upper end, is therefore no sign that it's stable. In the other limit, if its carbon can also become graphite with no barrier, which may be too easy, the precursor alone still stops up to 650 °C in rev-vdW-DF2. Other residues, or fragments that don't reach bare C, can still shut the face, so that is no sign of stability either."}, {"member": "IrCl(CO)3", "note": "Any metal from the precursor by itself grows at this compound face's rates, though it would soon cover the face, so such growth may be false. The precursor's carbon has no sink in the model's main runs, so any that stays shuts the face, and limits the growth by assumption. A lack of deposition by the precursor alone, or a window's upper end, is therefore no sign that it's stable. IrCl3 (which is assumed to be as volatile as IrI3) leaves as fast as its vapour pressure in the model allows at 575 to 650 °C in r²SCAN+rVV10. That rate is an upper bound, and the pressure can be several powers of ten off, so any etching, onset or end of growth there is unsure. Near or below the simulated amounts of Cl*, DFT's layers rebuild the face or react, so their saturation is unsure, and a real face may go on reacting.", "rev-vdW-DF2": 523.0, "r²SCAN+rVV10": 523.0, "optB88-vdW": 548.0, "RPBE": 473.0}, {"member": "IrCp(CO)2", "note": "No temperature can be given in rev-vdW-DF2, r²SCAN+rVV10, optB88-vdW and RPBE. The precursor's carbon has no sink in the model's main runs, so any that stays shuts the face, and limits the growth by assumption. A lack of deposition by the precursor alone, or a window's upper end, is therefore no sign that it's stable. In the other limit, if its carbon can also become graphite with no barrier, which may be too easy, the precursor alone first goes on depositing at 475 °C in rev-vdW-DF2."}, {"member": "IrF6", "note": "None up to 923 K in rev-vdW-DF2, r²SCAN+rVV10, optB88-vdW and RPBE. AlF3 leaves as fast as its vapour pressure in the model allows at 375 °C in rev-vdW-DF2; 500 to 525 °C in r²SCAN+rVV10; 425 °C in optB88-vdW; 150 °C in RPBE. That rate is an upper bound, and the pressure can be several powers of ten off, so any etching, onset or end of growth there is unsure. Near or below the simulated amounts of F*, DFT's layers rebuild the face or react, so their saturation is unsure, and a real face may go on reacting."}, {"member": "IrH(PF3)4", "note": "None up to 923 K in rev-vdW-DF2, r²SCAN+rVV10, optB88-vdW and RPBE. AlF3 leaves as fast as its vapour pressure in the model allows at 500 to 525 °C in r²SCAN+rVV10; 425 °C in optB88-vdW. That rate is an upper bound, and the pressure can be several powers of ten off, so any etching, onset or end of growth there is unsure."}], "agreement": {"margin": 25.0, "all methods but RPBE": {"on_each_member's_sign": {"agree": 3, "disagree": 0}, "on_each_pair's_order": {"agree": 3, "disagree": 0}}, "all methods": {"on_each_member's_sign": {"agree": 3, "disagree": 0}, "on_each_pair's_order": {"agree": 3, "disagree": 0}}, "optB88-vdW against r²SCAN+rVV10": {"on_each_member's_sign": {"agree": 3, "disagree": 0}, "on_each_pair's_order": {"agree": 3, "disagree": 0}, "mean_difference": -33.3, "mean_absolute_difference_as_percent_of_the_mean_size": 9.1, "mean_absolute_difference_in_changes_between_members_as_percent_of_their_mean_size": 45.5}, "rev-vdW-DF2 against r²SCAN+rVV10": {"on_each_member's_sign": {"agree": 2, "disagree": 0}, "on_each_pair's_order": {"agree": 1, "disagree": 0}, "mean_difference": -12.5, "mean_absolute_difference_as_percent_of_the_mean_size": 2.6, "mean_absolute_difference_in_changes_between_members_as_percent_of_their_mean_size": 25.0}, "RPBE against r²SCAN+rVV10": {"on_each_member's_sign": {"agree": 3, "disagree": 0}, "on_each_pair's_order": {"agree": 3, "disagree": 0}, "mean_difference": -50.0, "mean_absolute_difference_as_percent_of_the_mean_size": 9.1, "mean_absolute_difference_in_changes_between_members_as_percent_of_their_mean_size": 36.4}}}, {"quantity": "the lowest temperature at which one dose of the precursor by itself leaves a C atom a nm² in broken ligands, in K", "methods_and_checks": ["Our own mean-field simulations of thermal ALD on one face of the film, every 25 °C from 50 to 650 °C, with rate constants from plane-wave DFT: rev-vdW-DF2's structures and vibrations, and each functional's single points. The model has only the film's own surface and buries free carbon only where a quantity says so, so it can miss the decomposition that ends a real window. It assumes that by-products never return, so that an uphill cycle can run, that a dose of Si or B limits itself, and that just one layer of a compound film can react in a cycle, and mixes freely. It also assumes that H and a co-reactant's own species don't crowd the precursor's, though in DFT's layers they do. Many windows rest on that, so a note gives rev-vdW-DF2's value with shared crowding where it differs. Each cycle has its own list of steps, whose choice can change a carbon-bearing precursor's growth hundreds of times, and decide whether there is any. A full layer can jam, since a step's products need their whole size in it, which can give a false lack of growth. Growth counts as the film's where it's near its composition, the precursor doesn't go on depositing with its residues, and no one foreign solid stays favoured, with over one atom a nm² of its foreign elements on the face, through all the doses (in unlimited growth, the precursor's) of the last cycle, or of most of the last ones where they swing. One usually is after some dose, so a real film may be impure. Growth doesn't count as self-limited where a longer dose of the precursor, or of a co-reactant with Al or Zn, was found to raise the deposit steeply, to several layers. All four functionals put every checked deposition from a halide, a carbonyl or RuO4 too far uphill, by about half of its enthalpy's mean size, so a lack of growth, or etching, may be false even where they agree. This model missed our pass mark against published processes (70% of each outcome right, and temperatures within 50 K, better than guessing their median and 75% in order). So did an earlier version, whose cases guided its changes. It ran at its own doses, on flat faces, and is fitted to no case, but wasn't built blind to any. Growth counted, self-limited or not, at any temperature that the paper tried, unless one foreign solid stayed favoured. The figures are rev-vdW-DF2's. Its new cases are too few for a pass. Of 6 processes that grew the metal, it grew it in 3, but all of those are just old cases with one more dose. In 6 that grew an oxide or a nitride, it grew no metal, but nothing else either. For 7 precursors, its temperatures of decomposition were a mean 219 K from the published ones (42% of the absolute temperature; +162 K with its sign), or 120 K (23%; +40 K) if their carbon can become graphite, against 85 K for guessing their median. Many of the published ones are only upper bounds, and one is disputed. On the old cases, which are no test of the changes, it grew the metal in 19 of the 24 that did (RPBE in 4, and rev-vdW-DF2 in 2 if every adsorbate crowds every other), and wrongly in 3 of the 11 that didn't. It was off by 78 K (16%; +58 K) in 18 lowest reported temperatures of growth, against 47 K for guessing, and by 267 K (50%; +255 K) in 8 of decomposition, or 126 K (24%; +37 K) with graphite, against 86 K. Temperatures outside 50 to 650 °C count as those ends, and without graphite 9 of the 15 precursors didn't decompose below 650 °C. Most of the processes that grew the metal burn the ligands of Ru, Rh or Ir, and none confirms the model's growth from a chloride, or of a silicide or an aluminide. The model also missed our pass mark on published processes for Co, Cu, Ni, Pt, W and four nitrides, with no silicide or aluminide among them. They were listed beforehand, but the model was then changed after runs on closely related cycles, and a few weren't calculated. In rev-vdW-DF2 it grew the metal in 13 of 15 that did (7 if every adsorbate crowds every other, and 4 in RPBE), though two of those were only a Cu precursor's own decomposition. The count stayed at 13 until more of nitrogen's steps were added, which made it 14, but that came after these results had been seen, so the gain is no test. It grew the metal in just 2 of 12 more that had been set aside as poorer tests. It grew a conducting nitride in 2 of 10 that did, and only from 450 °C. Of 28 that gave an oxide, another nitride or nothing, it wrongly grew the conductor in 11 (4 with that crowding), and nothing in 14. With O₂ or O₃ as the only co-reactant, all 12 processes of Co, Cu, Ni and W really gave oxides, but it gave the metal in 7. It was off by a mean 122 K (23% of the absolute temperature; +89 K with its sign) in 11 lowest reported temperatures of growth, most of all on the nitrides, against 79 K for guessing their median. In 11 temperatures of decomposition, many only bounds and none on Cu or Ni, it was off by 264 K (51%; +264 K), or 135 K (26%; +84 K) with graphite, against 66 K. Those figures count as 650 °C the 2 that didn't grow below that, and the 7 that didn't decompose (1 with graphite)."], "members": [{"member": "Ir(C2H4)2Cp", "note": "None up to 923 K in RPBE. Perhaps lower in rev-vdW-DF2, r²SCAN+rVV10 and optB88-vdW. The precursor's carbon has no sink in the model's main runs, so any that stays shuts the face, and limits the growth by assumption. A lack of deposition by the precursor alone, or a window's upper end, is therefore no sign that it's stable. In the other limit, if its carbon can also become graphite with no barrier, which may be too easy, the precursor alone first goes on depositing at 425 °C in rev-vdW-DF2."}, {"member": "Ir(CH2CHCH2)(CO)3", "note": "Perhaps lower in rev-vdW-DF2, r²SCAN+rVV10 and RPBE. With shared crowding, 398 K. Any metal from the precursor by itself grows at this compound face's rates, though it would soon cover the face, so such growth may be false. At 350 to 400 °C in rev-vdW-DF2; 375 to 400 °C in r²SCAN+rVV10; 400 °C in RPBE the deposit rises in step with the precursor's dose, though the precursor alone deposits almost nothing. That run has only the shared steps, and may crowd the precursor's own O, N or Si differently, so either result may be false. The precursor's carbon has no sink in the model's main runs, so any that stays shuts the face, and limits the growth by assumption. A lack of deposition by the precursor alone, or a window's upper end, is therefore no sign that it's stable. In the other limit, if its carbon can also become graphite with no barrier, which may be too easy, the precursor alone first goes on depositing at 275 °C in rev-vdW-DF2.", "optB88-vdW": 398.0}, {"member": "Ir(CH2CHCH2)3", "note": "None up to 923 K in RPBE. Perhaps lower in rev-vdW-DF2, r²SCAN+rVV10 and optB88-vdW. The precursor's carbon has no sink in the model's main runs, so any that stays shuts the face, and limits the growth by assumption. A lack of deposition by the precursor alone, or a window's upper end, is therefore no sign that it's stable. In the other limit, if its carbon can also become graphite with no barrier, which may be too easy, the precursor alone first goes on depositing at 275 °C in rev-vdW-DF2."}, {"member": "Ir(EtCp)(cod)", "note": "None up to 923 K in RPBE. Perhaps lower in rev-vdW-DF2, r²SCAN+rVV10 and optB88-vdW. The precursor's carbon has no sink in the model's main runs, so any that stays shuts the face, and limits the growth by assumption. A lack of deposition by the precursor alone, or a window's upper end, is therefore no sign that it's stable. In the other limit, if its carbon can also become graphite with no barrier, which may be too easy, the precursor alone first goes on depositing at 400 °C in rev-vdW-DF2."}, {"member": "Ir(Me-amd)(CO)2", "note": "None up to 923 K in RPBE. Perhaps lower in rev-vdW-DF2, r²SCAN+rVV10 and optB88-vdW. Any metal from the precursor by itself grows at this compound face's rates, though it would soon cover the face, so such growth may be false. As the precursor lands, a ligand already lets go of much of its hold on the metal, so its binding includes that, and its first barriers aren't those of the whole molecule. Whether a search finds such a form is partly chance, and can make similar precursors' binding differ by over 2 eV. The precursor's carbon has no sink in the model's main runs, so any that stays shuts the face, and limits the growth by assumption. A lack of deposition by the precursor alone, or a window's upper end, is therefore no sign that it's stable. In the other limit, if its carbon can also become graphite with no barrier, which may be too easy, the precursor alone first goes on depositing at 125 °C in rev-vdW-DF2."}, {"member": "Ir(acac)(CO)2", "note": "Perhaps lower in rev-vdW-DF2, r²SCAN+rVV10, optB88-vdW and RPBE. Any metal from the precursor by itself grows at this compound face's rates, though it would soon cover the face, so such growth may be false. The precursor's carbon has no sink in the model's main runs, so any that stays shuts the face, and limits the growth by assumption. A lack of deposition by the precursor alone, or a window's upper end, is therefore no sign that it's stable. In the other limit, if its carbon can also become graphite with no barrier, which may be too easy, the precursor alone still stops up to 650 °C in rev-vdW-DF2. Other residues, or fragments that don't reach bare C, can still shut the face, so that is no sign of stability either."}, {"member": "Ir(acac)3", "note": "None up to 923 K in RPBE. Perhaps lower in rev-vdW-DF2, r²SCAN+rVV10 and optB88-vdW. The precursor's carbon has no sink in the model's main runs, so any that stays shuts the face, and limits the growth by assumption. A lack of deposition by the precursor alone, or a window's upper end, is therefore no sign that it's stable. In the other limit, if its carbon can also become graphite with no barrier, which may be too easy, the precursor alone still stops up to 650 °C in rev-vdW-DF2. Other residues, or fragments that don't reach bare C, can still shut the face, so that is no sign of stability either."}, {"member": "IrCl(CO)3", "note": "None up to 923 K in rev-vdW-DF2, r²SCAN+rVV10, optB88-vdW and RPBE. Any metal from the precursor by itself grows at this compound face's rates, though it would soon cover the face, so such growth may be false. The precursor's carbon has no sink in the model's main runs, so any that stays shuts the face, and limits the growth by assumption. A lack of deposition by the precursor alone, or a window's upper end, is therefore no sign that it's stable. IrCl3 (which is assumed to be as volatile as IrI3) leaves as fast as its vapour pressure in the model allows at 575 to 650 °C in r²SCAN+rVV10. That rate is an upper bound, and the pressure can be several powers of ten off, so any etching, onset or end of growth there is unsure. Near or below the simulated amounts of Cl*, DFT's layers rebuild the face or react, so their saturation is unsure, and a real face may go on reacting."}, {"member": "IrCp(CO)2", "note": "Perhaps lower in rev-vdW-DF2, r²SCAN+rVV10 and optB88-vdW. The precursor's carbon has no sink in the model's main runs, so any that stays shuts the face, and limits the growth by assumption. A lack of deposition by the precursor alone, or a window's upper end, is therefore no sign that it's stable. In the other limit, if its carbon can also become graphite with no barrier, which may be too easy, the precursor alone first goes on depositing at 475 °C in rev-vdW-DF2.", "RPBE": 473.0}]}, {"quantity": "the lowest temperature at which the precursor by itself goes on depositing if its carbon can also become graphite with no barrier, in K", "methods_and_checks": ["Our own mean-field simulations of thermal ALD on one face of the film, every 25 °C from 50 to 650 °C, with rate constants from plane-wave DFT: rev-vdW-DF2's structures and vibrations, and each functional's single points. The model has only the film's own surface and buries free carbon only where a quantity says so, so it can miss the decomposition that ends a real window. It assumes that by-products never return, so that an uphill cycle can run, that a dose of Si or B limits itself, and that just one layer of a compound film can react in a cycle, and mixes freely. It also assumes that H and a co-reactant's own species don't crowd the precursor's, though in DFT's layers they do. Many windows rest on that, so a note gives rev-vdW-DF2's value with shared crowding where it differs. Each cycle has its own list of steps, whose choice can change a carbon-bearing precursor's growth hundreds of times, and decide whether there is any. A full layer can jam, since a step's products need their whole size in it, which can give a false lack of growth. Growth counts as the film's where it's near its composition, the precursor doesn't go on depositing with its residues, and no one foreign solid stays favoured, with over one atom a nm² of its foreign elements on the face, through all the doses (in unlimited growth, the precursor's) of the last cycle, or of most of the last ones where they swing. One usually is after some dose, so a real film may be impure. Growth doesn't count as self-limited where a longer dose of the precursor, or of a co-reactant with Al or Zn, was found to raise the deposit steeply, to several layers. All four functionals put every checked deposition from a halide, a carbonyl or RuO4 too far uphill, by about half of its enthalpy's mean size, so a lack of growth, or etching, may be false even where they agree. This model missed our pass mark against published processes (70% of each outcome right, and temperatures within 50 K, better than guessing their median and 75% in order). So did an earlier version, whose cases guided its changes. It ran at its own doses, on flat faces, and is fitted to no case, but wasn't built blind to any. Growth counted, self-limited or not, at any temperature that the paper tried, unless one foreign solid stayed favoured. The figures are rev-vdW-DF2's. Its new cases are too few for a pass. Of 6 processes that grew the metal, it grew it in 3, but all of those are just old cases with one more dose. In 6 that grew an oxide or a nitride, it grew no metal, but nothing else either. For 7 precursors, its temperatures of decomposition were a mean 219 K from the published ones (42% of the absolute temperature; +162 K with its sign), or 120 K (23%; +40 K) if their carbon can become graphite, against 85 K for guessing their median. Many of the published ones are only upper bounds, and one is disputed. On the old cases, which are no test of the changes, it grew the metal in 19 of the 24 that did (RPBE in 4, and rev-vdW-DF2 in 2 if every adsorbate crowds every other), and wrongly in 3 of the 11 that didn't. It was off by 78 K (16%; +58 K) in 18 lowest reported temperatures of growth, against 47 K for guessing, and by 267 K (50%; +255 K) in 8 of decomposition, or 126 K (24%; +37 K) with graphite, against 86 K. Temperatures outside 50 to 650 °C count as those ends, and without graphite 9 of the 15 precursors didn't decompose below 650 °C. Most of the processes that grew the metal burn the ligands of Ru, Rh or Ir, and none confirms the model's growth from a chloride, or of a silicide or an aluminide. The model also missed our pass mark on published processes for Co, Cu, Ni, Pt, W and four nitrides, with no silicide or aluminide among them. They were listed beforehand, but the model was then changed after runs on closely related cycles, and a few weren't calculated. In rev-vdW-DF2 it grew the metal in 13 of 15 that did (7 if every adsorbate crowds every other, and 4 in RPBE), though two of those were only a Cu precursor's own decomposition. The count stayed at 13 until more of nitrogen's steps were added, which made it 14, but that came after these results had been seen, so the gain is no test. It grew the metal in just 2 of 12 more that had been set aside as poorer tests. It grew a conducting nitride in 2 of 10 that did, and only from 450 °C. Of 28 that gave an oxide, another nitride or nothing, it wrongly grew the conductor in 11 (4 with that crowding), and nothing in 14. With O₂ or O₃ as the only co-reactant, all 12 processes of Co, Cu, Ni and W really gave oxides, but it gave the metal in 7. It was off by a mean 122 K (23% of the absolute temperature; +89 K with its sign) in 11 lowest reported temperatures of growth, most of all on the nitrides, against 79 K for guessing their median. In 11 temperatures of decomposition, many only bounds and none on Cu or Ni, it was off by 264 K (51%; +264 K), or 135 K (26%; +84 K) with graphite, against 66 K. Those figures count as 650 °C the 2 that didn't grow below that, and the 7 that didn't decompose (1 with graphite)."], "members": [{"member": "Ir(C2H4)2Cp", "note": "No temperature can be given in RPBE. The precursor's carbon has no sink in the model's main runs, so any that stays shuts the face, and limits the growth by assumption. A lack of deposition by the precursor alone, or a window's upper end, is therefore no sign that it's stable. In the other limit, if its carbon can also become graphite with no barrier, which may be too easy, the precursor alone first goes on depositing at 425 °C in rev-vdW-DF2.", "rev-vdW-DF2": 698.0, "r²SCAN+rVV10": 723.0, "optB88-vdW": 698.0}, {"member": "Ir(CH2CHCH2)(CO)3", "note": "With shared crowding, 573 K. Any metal from the precursor by itself grows at this compound face's rates, though it would soon cover the face, so such growth may be false. At 350 to 400 °C in rev-vdW-DF2; 375 to 400 °C in r²SCAN+rVV10; 400 °C in RPBE the deposit rises in step with the precursor's dose, though the precursor alone deposits almost nothing. That run has only the shared steps, and may crowd the precursor's own O, N or Si differently, so either result may be false. The precursor's carbon has no sink in the model's main runs, so any that stays shuts the face, and limits the growth by assumption. A lack of deposition by the precursor alone, or a window's upper end, is therefore no sign that it's stable. In the other limit, if its carbon can also become graphite with no barrier, which may be too easy, the precursor alone first goes on depositing at 275 °C in rev-vdW-DF2.", "rev-vdW-DF2": 548.0, "r²SCAN+rVV10": 573.0, "optB88-vdW": 598.0, "RPBE": 598.0}, {"member": "Ir(CH2CHCH2)3", "note": "No temperature can be given in RPBE. With shared crowding, 573 K. The precursor's carbon has no sink in the model's main runs, so any that stays shuts the face, and limits the growth by assumption. A lack of deposition by the precursor alone, or a window's upper end, is therefore no sign that it's stable. In the other limit, if its carbon can also become graphite with no barrier, which may be too easy, the precursor alone first goes on depositing at 275 °C in rev-vdW-DF2.", "rev-vdW-DF2": 548.0, "r²SCAN+rVV10": 548.0, "optB88-vdW": 573.0}, {"member": "Ir(EtCp)(cod)", "note": "No temperature can be given in RPBE. The precursor's carbon has no sink in the model's main runs, so any that stays shuts the face, and limits the growth by assumption. A lack of deposition by the precursor alone, or a window's upper end, is therefore no sign that it's stable. In the other limit, if its carbon can also become graphite with no barrier, which may be too easy, the precursor alone first goes on depositing at 400 °C in rev-vdW-DF2.", "rev-vdW-DF2": 673.0, "r²SCAN+rVV10": 723.0, "optB88-vdW": 673.0}, {"member": "Ir(Me-amd)(CO)2", "note": "Any metal from the precursor by itself grows at this compound face's rates, though it would soon cover the face, so such growth may be false. As the precursor lands, a ligand already lets go of much of its hold on the metal, so its binding includes that, and its first barriers aren't those of the whole molecule. Whether a search finds such a form is partly chance, and can make similar precursors' binding differ by over 2 eV. The precursor's carbon has no sink in the model's main runs, so any that stays shuts the face, and limits the growth by assumption. A lack of deposition by the precursor alone, or a window's upper end, is therefore no sign that it's stable. In the other limit, if its carbon can also become graphite with no barrier, which may be too easy, the precursor alone first goes on depositing at 125 °C in rev-vdW-DF2.", "rev-vdW-DF2": 398.0, "r²SCAN+rVV10": 423.0, "optB88-vdW": 398.0, "RPBE": 423.0}, {"member": "Ir(acac)(CO)2", "note": "No temperature can be given in rev-vdW-DF2, r²SCAN+rVV10, optB88-vdW and RPBE. Any metal from the precursor by itself grows at this compound face's rates, though it would soon cover the face, so such growth may be false. The precursor's carbon has no sink in the model's main runs, so any that stays shuts the face, and limits the growth by assumption. A lack of deposition by the precursor alone, or a window's upper end, is therefore no sign that it's stable. In the other limit, if its carbon can also become graphite with no barrier, which may be too easy, the precursor alone still stops up to 650 °C in rev-vdW-DF2. Other residues, or fragments that don't reach bare C, can still shut the face, so that is no sign of stability either."}, {"member": "Ir(acac)3", "note": "No temperature can be given in rev-vdW-DF2, r²SCAN+rVV10, optB88-vdW and RPBE. The precursor's carbon has no sink in the model's main runs, so any that stays shuts the face, and limits the growth by assumption. A lack of deposition by the precursor alone, or a window's upper end, is therefore no sign that it's stable. In the other limit, if its carbon can also become graphite with no barrier, which may be too easy, the precursor alone still stops up to 650 °C in rev-vdW-DF2. Other residues, or fragments that don't reach bare C, can still shut the face, so that is no sign of stability either."}, {"member": "IrCl(CO)3", "note": "Any metal from the precursor by itself grows at this compound face's rates, though it would soon cover the face, so such growth may be false. The precursor's carbon has no sink in the model's main runs, so any that stays shuts the face, and limits the growth by assumption. A lack of deposition by the precursor alone, or a window's upper end, is therefore no sign that it's stable. IrCl3 (which is assumed to be as volatile as IrI3) leaves as fast as its vapour pressure in the model allows at 575 to 650 °C in r²SCAN+rVV10. That rate is an upper bound, and the pressure can be several powers of ten off, so any etching, onset or end of growth there is unsure. Near or below the simulated amounts of Cl*, DFT's layers rebuild the face or react, so their saturation is unsure, and a real face may go on reacting.", "rev-vdW-DF2": 523.0, "r²SCAN+rVV10": 523.0, "optB88-vdW": 548.0, "RPBE": 473.0}, {"member": "IrCp(CO)2", "note": "With shared crowding, 723 K. The precursor's carbon has no sink in the model's main runs, so any that stays shuts the face, and limits the growth by assumption. A lack of deposition by the precursor alone, or a window's upper end, is therefore no sign that it's stable. In the other limit, if its carbon can also become graphite with no barrier, which may be too easy, the precursor alone first goes on depositing at 475 °C in rev-vdW-DF2.", "rev-vdW-DF2": 748.0, "r²SCAN+rVV10": 773.0, "optB88-vdW": 723.0, "RPBE": 698.0}], "agreement": {"margin": 25.0, "all methods but RPBE": {"on_each_member's_sign": {"agree": 7, "disagree": 0}, "on_each_pair's_order": {"agree": 16, "disagree": 0, "too_close_to_tell": 5}}, "all methods": {"on_each_member's_sign": {"agree": 7, "disagree": 0}, "on_each_pair's_order": {"agree": 16, "disagree": 0, "too_close_to_tell": 5}}, "r²SCAN+rVV10 against rev-vdW-DF2": {"on_each_member's_sign": {"agree": 7, "disagree": 0}, "on_each_pair's_order": {"agree": 17, "disagree": 0, "too_close_to_tell": 4}, "mean_difference": 21.4, "mean_absolute_difference_as_percent_of_the_mean_size": 3.6, "mean_absolute_difference_in_changes_between_members_as_percent_of_their_mean_size": 13.1}, "optB88-vdW against rev-vdW-DF2": {"on_each_member's_sign": {"agree": 7, "disagree": 0}, "on_each_pair's_order": {"agree": 16, "disagree": 0, "too_close_to_tell": 5}, "mean_difference": 10.7, "mean_absolute_difference_as_percent_of_the_mean_size": 3.0, "mean_absolute_difference_in_changes_between_members_as_percent_of_their_mean_size": 19.7}, "RPBE against rev-vdW-DF2": {"on_each_member's_sign": {"agree": 4, "disagree": 0}, "on_each_pair's_order": {"agree": 5, "disagree": 0, "too_close_to_tell": 1}, "mean_difference": -6.25, "mean_absolute_difference_as_percent_of_the_mean_size": 7.9, "mean_absolute_difference_in_changes_between_members_as_percent_of_their_mean_size": 34.9}}}, {"quantity": "the width of the film's window of self-limited growth up to 400 °C, in K (25 for each temperature in it)", "methods_and_checks": ["Our own mean-field simulations of thermal ALD on one face of the film, every 25 °C from 50 to 650 °C, with rate constants from plane-wave DFT: rev-vdW-DF2's structures and vibrations, and each functional's single points. The model has only the film's own surface and buries free carbon only where a quantity says so, so it can miss the decomposition that ends a real window. It assumes that by-products never return, so that an uphill cycle can run, that a dose of Si or B limits itself, and that just one layer of a compound film can react in a cycle, and mixes freely. It also assumes that H and a co-reactant's own species don't crowd the precursor's, though in DFT's layers they do. Many windows rest on that, so a note gives rev-vdW-DF2's value with shared crowding where it differs. Each cycle has its own list of steps, whose choice can change a carbon-bearing precursor's growth hundreds of times, and decide whether there is any. A full layer can jam, since a step's products need their whole size in it, which can give a false lack of growth. Growth counts as the film's where it's near its composition, the precursor doesn't go on depositing with its residues, and no one foreign solid stays favoured, with over one atom a nm² of its foreign elements on the face, through all the doses (in unlimited growth, the precursor's) of the last cycle, or of most of the last ones where they swing. One usually is after some dose, so a real film may be impure. Growth doesn't count as self-limited where a longer dose of the precursor, or of a co-reactant with Al or Zn, was found to raise the deposit steeply, to several layers. All four functionals put every checked deposition from a halide, a carbonyl or RuO4 too far uphill, by about half of its enthalpy's mean size, so a lack of growth, or etching, may be false even where they agree. This model missed our pass mark against published processes (70% of each outcome right, and temperatures within 50 K, better than guessing their median and 75% in order). So did an earlier version, whose cases guided its changes. It ran at its own doses, on flat faces, and is fitted to no case, but wasn't built blind to any. Growth counted, self-limited or not, at any temperature that the paper tried, unless one foreign solid stayed favoured. The figures are rev-vdW-DF2's. Its new cases are too few for a pass. Of 6 processes that grew the metal, it grew it in 3, but all of those are just old cases with one more dose. In 6 that grew an oxide or a nitride, it grew no metal, but nothing else either. For 7 precursors, its temperatures of decomposition were a mean 219 K from the published ones (42% of the absolute temperature; +162 K with its sign), or 120 K (23%; +40 K) if their carbon can become graphite, against 85 K for guessing their median. Many of the published ones are only upper bounds, and one is disputed. On the old cases, which are no test of the changes, it grew the metal in 19 of the 24 that did (RPBE in 4, and rev-vdW-DF2 in 2 if every adsorbate crowds every other), and wrongly in 3 of the 11 that didn't. It was off by 78 K (16%; +58 K) in 18 lowest reported temperatures of growth, against 47 K for guessing, and by 267 K (50%; +255 K) in 8 of decomposition, or 126 K (24%; +37 K) with graphite, against 86 K. Temperatures outside 50 to 650 °C count as those ends, and without graphite 9 of the 15 precursors didn't decompose below 650 °C. Most of the processes that grew the metal burn the ligands of Ru, Rh or Ir, and none confirms the model's growth from a chloride, or of a silicide or an aluminide. The model also missed our pass mark on published processes for Co, Cu, Ni, Pt, W and four nitrides, with no silicide or aluminide among them. They were listed beforehand, but the model was then changed after runs on closely related cycles, and a few weren't calculated. In rev-vdW-DF2 it grew the metal in 13 of 15 that did (7 if every adsorbate crowds every other, and 4 in RPBE), though two of those were only a Cu precursor's own decomposition. The count stayed at 13 until more of nitrogen's steps were added, which made it 14, but that came after these results had been seen, so the gain is no test. It grew the metal in just 2 of 12 more that had been set aside as poorer tests. It grew a conducting nitride in 2 of 10 that did, and only from 450 °C. Of 28 that gave an oxide, another nitride or nothing, it wrongly grew the conductor in 11 (4 with that crowding), and nothing in 14. With O₂ or O₃ as the only co-reactant, all 12 processes of Co, Cu, Ni and W really gave oxides, but it gave the metal in 7. It was off by a mean 122 K (23% of the absolute temperature; +89 K with its sign) in 11 lowest reported temperatures of growth, most of all on the nitrides, against 79 K for guessing their median. In 11 temperatures of decomposition, many only bounds and none on Cu or Ni, it was off by 264 K (51%; +264 K), or 135 K (26%; +84 K) with graphite, against 66 K. Those figures count as 650 °C the 2 that didn't grow below that, and the 7 that didn't decompose (1 with graphite)."], "members": [{"member": "Ir(C2H4)2Cp", "note": "With shared crowding, 275 K. The model keeps such atoms on top, for another dose to remove, so a real film may be less pure, or that solid. The precursor's carbon has no sink in the model's main runs, so any that stays shuts the face, and limits the growth by assumption. A lack of deposition by the precursor alone, or a window's upper end, is therefore no sign that it's stable. In the other limit, if its carbon can also become graphite with no barrier, which may be too easy, the precursor alone first goes on depositing at 425 °C in rev-vdW-DF2.", "r²SCAN+rVV10": 275.0, "RPBE": 0.0}, {"member": "Ir(CH2CHCH2)(CO)3", "note": "With shared crowding, 75 K. The precursor's own deposition leaves 150 K of rev-vdW-DF2's window if its carbon can also become graphite with no barrier. At 275 °C rev-vdW-DF2 favours solid C after Ir(CH2CHCH2)(CO)3, by 1.91 eV an atom; and C after AlI3, by 1.35 eV an atom. The model keeps such atoms on top, for another dose to remove, so a real film may be less pure, or that solid. Any metal from the precursor by itself grows at this compound face's rates, though it would soon cover the face, so such growth may be false. At 350 to 400 °C in rev-vdW-DF2; 375 to 400 °C in r²SCAN+rVV10; 400 °C in RPBE the deposit rises in step with the precursor's dose, though the precursor alone deposits almost nothing. That run has only the shared steps, and may crowd the precursor's own O, N or Si differently, so either result may be false. The precursor's carbon has no sink in the model's main runs, so any that stays shuts the face, and limits the growth by assumption. A lack of deposition by the precursor alone, or a window's upper end, is therefore no sign that it's stable. In the other limit, if its carbon can also become graphite with no barrier, which may be too easy, the precursor alone first goes on depositing at 275 °C in rev-vdW-DF2. Growth counts as self-limited at 650 °C in optB88-vdW; 625 to 650 °C in RPBE, though it's unlimited at a lower temperature. Only thresholds tell the two apart, so it may still rise in step with the dose."}, {"member": "Ir(CH2CHCH2)3", "note": "With shared crowding, 0 K. The precursor's own deposition leaves 125 K of rev-vdW-DF2's window if its carbon can also become graphite with no barrier. At 275 °C rev-vdW-DF2 favours solid C after Ir(CH2CHCH2)3, by 1.42 eV an atom; and C after AlI3, by 1.35 eV an atom. The model keeps such atoms on top, for another dose to remove, so a real film may be less pure, or that solid. The precursor's carbon has no sink in the model's main runs, so any that stays shuts the face, and limits the growth by assumption. A lack of deposition by the precursor alone, or a window's upper end, is therefore no sign that it's stable. In the other limit, if its carbon can also become graphite with no barrier, which may be too easy, the precursor alone first goes on depositing at 275 °C in rev-vdW-DF2.", "rev-vdW-DF2": 275.0, "RPBE": 0.0}, {"member": "Ir(EtCp)(cod)", "note": "The precursor's carbon has no sink in the model's main runs, so any that stays shuts the face, and limits the growth by assumption. A lack of deposition by the precursor alone, or a window's upper end, is therefore no sign that it's stable. In the other limit, if its carbon can also become graphite with no barrier, which may be too easy, the precursor alone first goes on depositing at 400 °C in rev-vdW-DF2.", "rev-vdW-DF2": 0.0, "r²SCAN+rVV10": 0.0, "optB88-vdW": 0.0, "RPBE": 0.0}, {"member": "Ir(Me-amd)(CO)2", "note": "Any metal from the precursor by itself grows at this compound face's rates, though it would soon cover the face, so such growth may be false. As the precursor lands, a ligand already lets go of much of its hold on the metal, so its binding includes that, and its first barriers aren't those of the whole molecule. Whether a search finds such a form is partly chance, and can make similar precursors' binding differ by over 2 eV. The precursor's carbon has no sink in the model's main runs, so any that stays shuts the face, and limits the growth by assumption. A lack of deposition by the precursor alone, or a window's upper end, is therefore no sign that it's stable. In the other limit, if its carbon can also become graphite with no barrier, which may be too easy, the precursor alone first goes on depositing at 125 °C in rev-vdW-DF2. Only thresholds tell the two apart, so it may still rise in step with the dose.", "rev-vdW-DF2": 0.0, "r²SCAN+rVV10": 0.0, "optB88-vdW": 0.0, "RPBE": 0.0}, {"member": "Ir(acac)(CO)2", "note": "At 275 °C rev-vdW-DF2 favours solid Al2O3 after Ir(acac)(CO)2, by 1.16 eV an atom; and C after AlI3, by 0.92 eV an atom. The model keeps such atoms on top, for another dose to remove, so a real film may be less pure, or that solid. Any metal from the precursor by itself grows at this compound face's rates, though it would soon cover the face, so such growth may be false. The precursor's carbon has no sink in the model's main runs, so any that stays shuts the face, and limits the growth by assumption. A lack of deposition by the precursor alone, or a window's upper end, is therefore no sign that it's stable. In the other limit, if its carbon can also become graphite with no barrier, which may be too easy, the precursor alone still stops up to 650 °C in rev-vdW-DF2. Other residues, or fragments that don't reach bare C, can still shut the face, so that is no sign of stability either. ", "r²SCAN+rVV10": 125.0, "optB88-vdW": 0.0}, {"member": "Ir(acac)3", "note": "The precursor's carbon has no sink in the model's main runs, so any that stays shuts the face, and limits the growth by assumption. A lack of deposition by the precursor alone, or a window's upper end, is therefore no sign that it's stable. In the other limit, if its carbon can also become graphite with no barrier, which may be too easy, the precursor alone still stops up to 650 °C in rev-vdW-DF2. Other residues, or fragments that don't reach bare C, can still shut the face, so that is no sign of stability either.", "rev-vdW-DF2": 0.0, "r²SCAN+rVV10": 0.0, "optB88-vdW": 0.0, "RPBE": 0.0}, {"member": "IrCl(CO)3", "note": "With shared crowding, 50 K. Any metal from the precursor by itself grows at this compound face's rates, though it would soon cover the face, so such growth may be false. The precursor's carbon has no sink in the model's main runs, so any that stays shuts the face, and limits the growth by assumption. A lack of deposition by the precursor alone, or a window's upper end, is therefore no sign that it's stable. IrCl3 (which is assumed to be as volatile as IrI3) leaves as fast as its vapour pressure in the model allows at 575 to 650 °C in r²SCAN+rVV10. That rate is an upper bound, and the pressure can be several powers of ten off, so any etching, onset or end of growth there is unsure. In rev-vdW-DF2 at 150 to 400 °C a dose converts or removes nearly all of the main solid in the one layer within reach, so with a deeper reach it might go on. Near or below the simulated amounts of Cl*, DFT's layers rebuild the face or react, so their saturation is unsure, and a real face may go on reacting.", "rev-vdW-DF2": 0.0, "r²SCAN+rVV10": 0.0, "optB88-vdW": 0.0}, {"member": "IrCp(CO)2", "note": "With shared crowding, 50 K. The model keeps such atoms on top, for another dose to remove, so a real film may be less pure, or that solid. The precursor's carbon has no sink in the model's main runs, so any that stays shuts the face, and limits the growth by assumption. A lack of deposition by the precursor alone, or a window's upper end, is therefore no sign that it's stable. In the other limit, if its carbon can also become graphite with no barrier, which may be too easy, the precursor alone first goes on depositing at 475 °C in rev-vdW-DF2.", "RPBE": 25.0}, {"member": "IrF6", "note": "At 400 °C rev-vdW-DF2 favours solid AlF3 after IrF6, by 1.64 eV an atom. The model keeps such atoms on top, for another dose to remove, so a real film may be less pure, or that solid. That rate is an upper bound, and the pressure can be several powers of ten off, so any etching, onset or end of growth there is unsure. At 325 to 350 °C in rev-vdW-DF2; 450 °C in r²SCAN+rVV10; 325 to 375 °C in optB88-vdW the cycles don't settle, but swing, and their mean is given. Such swings need the model's uniform layer, and may not be real. In rev-vdW-DF2 at 275 to 350 °C a dose converts or removes nearly all of the main solid in the one layer within reach, so with a deeper reach it might go on. Near or below the simulated amounts of F*, DFT's layers rebuild the face or react, so their saturation is unsure, and a real face may go on reacting.", "rev-vdW-DF2": 50.0, "r²SCAN+rVV10": 0.0, "optB88-vdW": 0.0, "RPBE": 150.0}, {"member": "IrH(PF3)4", "note": "AlF3 leaves as fast as its vapour pressure in the model allows at 500 to 525 °C in r²SCAN+rVV10; 425 °C in optB88-vdW. That rate is an upper bound, and the pressure can be several powers of ten off, so any etching, onset or end of growth there is unsure.", "rev-vdW-DF2": 0.0, "r²SCAN+rVV10": 0.0, "optB88-vdW": 0.0, "RPBE": 0.0}]}]}